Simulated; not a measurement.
{"series": "Local modes of Si on a site of Al paired with another defect, in α-Al₂O₃", "what_changes": "the partner, with the pair's charge", "about": "These values are gathered from the members' own records, and the series may have further members that aren't given here. A pair of members is compared in the methods that have both. The methods disagree on it if two put it in opposite orders, each by more than any stated margin, and it's otherwise too close to tell if one is within that margin. Signs are counted likewise. A percentage is null where the mean size is within the margin. Agreement between methods doesn't show that they're right.", "quantities": [{"quantity": "the harmonic wavenumber of the highest local vibrational mode of the defect's light atoms and their neighbours, in cm⁻¹", "methods_and_checks": ["Plane-wave PAW DFT in VASP, by finite displacements, in cells of 64 to 224 sites. Each method relaxes the defect itself, on one fixed lattice. A mode counts as local only outside the host's phonon bands, so a defect with none may still vibrate faster than one whose mode lies in a gap between them. Another method's value is for the mode that is highest in r²SCAN, though it may not be that method's own highest. It's r²SCAN's value times their ratio, which may be from a smaller cell or fewer k-points. A small v is a vacancy. For modes of heavier atoms, r²SCAN passed a check against 45 measured lines in semiconductors, with none in an oxide. It found no mode for one. Its harmonic values of the rest were 2.0% off on average and 9% at worst, and its changes between defects in one host were 8% off, with the right sign in 269 of the 270 that were over 3%. HSE06 was about 2% off, and PBEsol and RPBE 3 to 4% too low."], "members": [{"member": "Si_Al–v_Al(+1)", "note": "In r²SCAN no such mode was found. Its spin is undecided."}, {"member": "Si_Al–v_Al(-2)", "note": "In r²SCAN no such mode was found."}, {"member": "Si_Al–v_Al(0)", "note": "In r²SCAN no such mode was found."}, {"member": "Si_Al–Si_Al(-2)", "note": "In r²SCAN it lies 11% above the host's phonon bands. The light atom with the largest share is Si (36%), which is nearest to O at 1.64 Å and O at 1.64 Å.", "r²SCAN": 977.0, "HSE06": 984.0, "PBEsol": 953.0, "RPBE": 961.0}, {"member": "Cl_O–Si_Al(0)", "note": "In r²SCAN no such mode was found."}, {"member": "Ca_Al–Si_Al(-2)", "note": "In r²SCAN it lies 7% above the host's phonon bands. The light atom with the largest share is Si (18%), which is nearest to O at 1.66 Å and O at 1.71 Å.", "r²SCAN": 940.0, "HSE06": 941.0, "PBEsol": 913.0, "RPBE": 924.0}, {"member": "Si_Al–Zn_Al(+1)", "note": "In r²SCAN no such mode was found. A small gap between its levels may soften it."}, {"member": "Ga_Al–Si_Al(+1)", "note": "In r²SCAN no such mode was found."}, {"member": "Ga_Al–Si_Al(-1)", "note": "In r²SCAN no such mode was found."}, {"member": "Ge_Al–Si_Al(-2)", "note": "In r²SCAN it lies 12% above the host's phonon bands. The light atom with the largest share is Si (36%), which is nearest to O at 1.63 Å and O at 1.63 Å.", "r²SCAN": 986.0, "HSE06": 992.0, "PBEsol": 960.0, "RPBE": 969.0}, {"member": "Si_Al–Zr_Al(0)", "note": "In r²SCAN no such mode was found."}, {"member": "La_Al–Si_Al(-1)", "note": "In r²SCAN no such mode was found. The defect has another mode, which lies higher and above the bands, but has no value here."}, {"member": "Hf_Al–Si_Al(0)", "note": "In r²SCAN no such mode was found."}], "agreement": {"margin": 10.0, "all methods": {"on_each_member's_sign": {"agree": 3, "disagree": 0}, "on_each_pair's_order": {"agree": 2, "disagree": 0, "too_close_to_tell": 1}}, "HSE06 against r²SCAN": {"on_each_member's_sign": {"agree": 3, "disagree": 0}, "on_each_pair's_order": {"agree": 2, "disagree": 0, "too_close_to_tell": 1}, "mean_difference": 4.67, "mean_absolute_difference_as_percent_of_the_mean_size": 0.5, "mean_absolute_difference_in_changes_between_members_as_percent_of_their_mean_size": 13.0}, "PBEsol against r²SCAN": {"on_each_member's_sign": {"agree": 3, "disagree": 0}, "on_each_pair's_order": {"agree": 2, "disagree": 0, "too_close_to_tell": 1}, "mean_difference": -25.7, "mean_absolute_difference_as_percent_of_the_mean_size": 2.7, "mean_absolute_difference_in_changes_between_members_as_percent_of_their_mean_size": 6.5}, "RPBE against r²SCAN": {"on_each_member's_sign": {"agree": 3, "disagree": 0}, "on_each_pair's_order": {"agree": 2, "disagree": 0, "too_close_to_tell": 1}, "mean_difference": -16.3, "mean_absolute_difference_as_percent_of_the_mean_size": 1.7, "mean_absolute_difference_in_changes_between_members_as_percent_of_their_mean_size": 2.2}}}]}